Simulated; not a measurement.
{"series": "N replaced by O, on bare ZrN(100)", "what_changes": "the coverage", "about": "These values are gathered from the members' own records, and the series may have further members that aren't given here. A pair of members is compared in the methods that have both. The methods disagree on it if two put it in opposite orders, each by more than any stated margin, and it's otherwise too close to tell if one is within that margin. Signs are counted likewise. A percentage is null where the mean size is within the margin. Agreement between methods doesn't show that they're right.", "quantities": [{"quantity": "the mean energy of N(surface) + H₂O(g) + 1/2 H₂(g) → O(surface) + NH₃(g), in eV", "methods_and_checks": ["r²SCAN+rVV10, on the lowest structures that a search on learned potentials and DFT's relaxations found. A mean or a change counts from the starting surface. RPBE and rev-vdW-DF2 are single points on the r²SCAN+rVV10 structures and lattice, and of those only rev-vdW-DF2 has dispersion. The cell keeps the untreated lattice, so a modified layer can be strained. Energies have no zero-point, thermal or spin–orbit terms, and none is a barrier. These values haven't been checked against measurements."], "members": [{"member": "1.2 per nm², or 1/8 for each (1×1) cell of the unreconstructed face", "note": "The added atoms lie on the surface, and break none of its back bonds.", "r²SCAN+rVV10": -0.38, "RPBE": -0.32, "rev-vdW-DF2": -0.37}, {"member": "2.4 per nm², or 1/4 for each (1×1) cell of the unreconstructed face", "note": "The added atoms lie on the surface, and break none of its back bonds.", "r²SCAN+rVV10": -0.33, "RPBE": -0.27, "rev-vdW-DF2": -0.33}, {"member": "4.8 per nm², or 1/2 for each (1×1) cell of the unreconstructed face", "note": "The added atoms lie on the surface, and break none of its back bonds.", "r²SCAN+rVV10": -0.29, "RPBE": -0.2, "rev-vdW-DF2": -0.27}, {"member": "7.2 per nm², or 3/4 for each (1×1) cell of the unreconstructed face", "note": "The added atoms lie on the surface, and break none of its back bonds.", "r²SCAN+rVV10": -0.14, "RPBE": -0.1, "rev-vdW-DF2": -0.07}, {"member": "9.5 per nm², or 1 for each (1×1) cell of the unreconstructed face", "note": "Back bonds broken in the cell, besides those of the atoms that were exchanged: 4. Added atoms that lie beneath a neighbour: 2. Atoms other than H, N, O, S and halogens that lie over 1.2 Å from the starting places that they best match: 4 Zr (up to 2.0 Å).", "r²SCAN+rVV10": -0.17, "RPBE": -0.23, "rev-vdW-DF2": 0.0}], "agreement": {"margin": 0.03, "all methods": {"on_each_member's_sign": {"agree": 4, "disagree": 0, "too_close_to_tell": 1}, "on_each_pair's_order": {"agree": 8, "disagree": 1, "too_close_to_tell": 1}}, "RPBE against r²SCAN+rVV10": {"on_each_member's_sign": {"agree": 5, "disagree": 0}, "on_each_pair's_order": {"agree": 8, "disagree": 0, "too_close_to_tell": 2}, "mean_difference": 0.038, "mean_absolute_difference_as_percent_of_the_mean_size": 23.7, "mean_absolute_difference_in_changes_between_members_as_percent_of_their_mean_size": 50.0}, "rev-vdW-DF2 against r²SCAN+rVV10": {"on_each_member's_sign": {"agree": 4, "disagree": 0, "too_close_to_tell": 1}, "on_each_pair's_order": {"agree": 9, "disagree": 0, "too_close_to_tell": 1}, "mean_difference": 0.054, "mean_absolute_difference_as_percent_of_the_mean_size": 20.6, "mean_absolute_difference_in_changes_between_members_as_percent_of_their_mean_size": 62.5}}}, {"quantity": "the change of the work function, in eV", "methods_and_checks": [{"for": ["1.2 per nm², or 1/8 for each (1×1) cell of the unreconstructed face", "2.4 per nm², or 1/4 for each (1×1) cell of the unreconstructed face", "4.8 per nm², or 1/2 for each (1×1) cell of the unreconstructed face", "7.2 per nm², or 3/4 for each (1×1) cell of the unreconstructed face"], "about": "r²SCAN+rVV10, on the lowest structures that a search on learned potentials and DFT's relaxations found. A mean or a change counts from the starting surface. RPBE and rev-vdW-DF2 are single points on the r²SCAN+rVV10 structures and lattice, and of those only rev-vdW-DF2 has dispersion. The cell keeps the untreated lattice, so a modified layer can be strained. Energies have no zero-point, thermal or spin–orbit terms, and none is a barrier. These values haven't been checked against measurements."}, {"for": ["9.5 per nm², or 1 for each (1×1) cell of the unreconstructed face"], "about": "r²SCAN+rVV10, on the lowest structures that a search on learned potentials and DFT's relaxations found. A mean or a change counts from the starting surface. RPBE and rev-vdW-DF2 are single points on the r²SCAN+rVV10 structures and lattice, and of those only rev-vdW-DF2 has dispersion. The cell keeps the untreated lattice, so a modified layer can be strained. Energies have no zero-point, thermal or spin–orbit terms, and none is a barrier. These values haven't been checked against measurements. A rebuilt layer's shift of levels depends on the structure that its search ended in, which all the methods share. In 76 such layers a second search moved it by a mean 22% (0.24 eV) in r²SCAN+rVV10, and by up to 2 eV, with a change of sign. It moved 78 plain overlayers' shifts by a mean 4%, and seven of those by 0.05 to 0.5 eV."}], "members": [{"member": "1.2 per nm², or 1/8 for each (1×1) cell of the unreconstructed face", "r²SCAN+rVV10": 0.04, "RPBE": -0.01, "rev-vdW-DF2": 0.01}, {"member": "2.4 per nm², or 1/4 for each (1×1) cell of the unreconstructed face", "r²SCAN+rVV10": 0.17, "RPBE": 0.03, "rev-vdW-DF2": 0.08}, {"member": "4.8 per nm², or 1/2 for each (1×1) cell of the unreconstructed face", "r²SCAN+rVV10": 0.38, "RPBE": 0.14, "rev-vdW-DF2": 0.18}, {"member": "7.2 per nm², or 3/4 for each (1×1) cell of the unreconstructed face", "r²SCAN+rVV10": 0.33, "RPBE": 0.33, "rev-vdW-DF2": 0.33}, {"member": "9.5 per nm², or 1 for each (1×1) cell of the unreconstructed face", "r²SCAN+rVV10": 1.26, "RPBE": 1.26, "rev-vdW-DF2": 1.13}], "agreement": {"margin": 0.03, "all methods": {"on_each_member's_sign": {"agree": 3, "disagree": 0, "too_close_to_tell": 2}, "on_each_pair's_order": {"agree": 9, "disagree": 1}}, "RPBE against r²SCAN+rVV10": {"on_each_member's_sign": {"agree": 3, "disagree": 0, "too_close_to_tell": 2}, "on_each_pair's_order": {"agree": 9, "disagree": 1}, "mean_difference": -0.086, "mean_absolute_difference_as_percent_of_the_mean_size": 19.7, "mean_absolute_difference_in_changes_between_members_as_percent_of_their_mean_size": 23.4}, "rev-vdW-DF2 against r²SCAN+rVV10": {"on_each_member's_sign": {"agree": 4, "disagree": 0, "too_close_to_tell": 1}, "on_each_pair's_order": {"agree": 9, "disagree": 1}, "mean_difference": -0.09, "mean_absolute_difference_as_percent_of_the_mean_size": 20.6, "mean_absolute_difference_in_changes_between_members_as_percent_of_their_mean_size": 18.9}}}, {"quantity": "the energy to take off Zr(g), in eV", "methods_and_checks": ["r²SCAN+rVV10. Each value is one local removal from the lowest structure that a search found, with ligands from within 5 Å. What stays behind was only relaxed, so a value is an upper bound, and can jump by several eV between members with the atom that was within reach and how well its hole heals. All the methods share those structures, so their agreement doesn't make such a jump a trend in etching. None has been checked against a measurement. RPBE and rev-vdW-DF2 are single points on the r²SCAN+rVV10 structures and lattice, and of those only rev-vdW-DF2 has dispersion. The cell keeps the untreated lattice, so a modified layer can be strained. Energies have no zero-point, thermal or spin–orbit terms, and none is a barrier."], "members": [{"member": "1.2 per nm², or 1/8 for each (1×1) cell of the unreconstructed face", "note": "Bonds cut: 5 Zr–N and 1 Zr–O.", "r²SCAN+rVV10": 8.2, "RPBE": 7.35, "rev-vdW-DF2": 8.79}, {"member": "2.4 per nm², or 1/4 for each (1×1) cell of the unreconstructed face", "note": "Bonds cut: 3 Zr–N and 2 Zr–O.", "r²SCAN+rVV10": 7.53, "RPBE": 6.93, "rev-vdW-DF2": 8.15}, {"member": "4.8 per nm², or 1/2 for each (1×1) cell of the unreconstructed face", "note": "Bonds cut: 3 Zr–N and 2 Zr–O.", "r²SCAN+rVV10": 7.3, "RPBE": 6.6, "rev-vdW-DF2": 7.89}, {"member": "7.2 per nm², or 3/4 for each (1×1) cell of the unreconstructed face", "note": "Bonds cut: 2 Zr–N and 3 Zr–O.", "r²SCAN+rVV10": 6.83, "RPBE": 6.08, "rev-vdW-DF2": 7.33}, {"member": "9.5 per nm², or 1 for each (1×1) cell of the unreconstructed face", "note": "Bonds cut: 2 Zr–N, 1 Zr–Zr and 1 Zr–O. With the rest in its lowest known form it would be 7.30 eV in r²SCAN+rVV10. Its own record lists a doubt.", "r²SCAN+rVV10": 9.14, "RPBE": 8.22, "rev-vdW-DF2": 9.44}], "agreement": {"margin": 0.03, "all methods": {"on_each_member's_sign": {"agree": 5, "disagree": 0}, "on_each_pair's_order": {"agree": 10, "disagree": 0}}, "RPBE against r²SCAN+rVV10": {"on_each_member's_sign": {"agree": 5, "disagree": 0}, "on_each_pair's_order": {"agree": 10, "disagree": 0}, "mean_difference": -0.764, "mean_absolute_difference_as_percent_of_the_mean_size": 9.8, "mean_absolute_difference_in_changes_between_members_as_percent_of_their_mean_size": 14.3}, "rev-vdW-DF2 against r²SCAN+rVV10": {"on_each_member's_sign": {"agree": 5, "disagree": 0}, "on_each_pair's_order": {"agree": 10, "disagree": 0}, "mean_difference": 0.52, "mean_absolute_difference_as_percent_of_the_mean_size": 6.7, "mean_absolute_difference_in_changes_between_members_as_percent_of_their_mean_size": 13.2}}}, {"quantity": "the energy to take off NO(g), in eV", "methods_and_checks": ["r²SCAN+rVV10. Each value is one local removal from the lowest structure that a search found, with ligands from within 5 Å. What stays behind was only relaxed, so a value is an upper bound, and can jump by several eV between members with the atom that was within reach and how well its hole heals. All the methods share those structures, so their agreement doesn't make such a jump a trend in etching. None has been checked against a measurement. RPBE and rev-vdW-DF2 are single points on the r²SCAN+rVV10 structures and lattice, and of those only rev-vdW-DF2 has dispersion. The cell keeps the untreated lattice, so a modified layer can be strained. Energies have no zero-point, thermal or spin–orbit terms, and none is a barrier."], "members": [{"member": "1.2 per nm², or 1/8 for each (1×1) cell of the unreconstructed face", "note": "Bonds cut: 5 Zr–N and 5 Zr–O. It had none of its 1 ligand, and took 1 from other atoms.", "r²SCAN+rVV10": 10.41, "RPBE": 8.76, "rev-vdW-DF2": 10.13}, {"member": "2.4 per nm², or 1/4 for each (1×1) cell of the unreconstructed face", "note": "Bonds cut: 5 Zr–N and 5 Zr–O. It had none of its 1 ligand, and took 1 from other atoms.", "r²SCAN+rVV10": 10.46, "RPBE": 8.82, "rev-vdW-DF2": 10.2}, {"member": "4.8 per nm², or 1/2 for each (1×1) cell of the unreconstructed face", "note": "Bonds cut: 5 Zr–N and 5 Zr–O. It had none of its 1 ligand, and took 1 from other atoms.", "r²SCAN+rVV10": 10.94, "RPBE": 9.26, "rev-vdW-DF2": 10.7}, {"member": "7.2 per nm², or 3/4 for each (1×1) cell of the unreconstructed face", "note": "Bonds cut: 6 Zr–N and 5 Zr–O. It had none of its 1 ligand, and took 1 from other atoms.", "r²SCAN+rVV10": 9.59, "RPBE": 7.72, "rev-vdW-DF2": 9.26}, {"member": "9.5 per nm², or 1 for each (1×1) cell of the unreconstructed face", "note": "Bonds cut: 4 Zr–N and 2 Zr–O. It had none of its 1 ligand, and took 1 from other atoms. With the rest in its lowest known form it would be 10.72 eV in r²SCAN+rVV10. Its own record lists a doubt.", "r²SCAN+rVV10": 11.62, "RPBE": 10.1, "rev-vdW-DF2": 11.06}], "agreement": {"margin": 0.03, "all methods": {"on_each_member's_sign": {"agree": 5, "disagree": 0}, "on_each_pair's_order": {"agree": 10, "disagree": 0}}, "RPBE against r²SCAN+rVV10": {"on_each_member's_sign": {"agree": 5, "disagree": 0}, "on_each_pair's_order": {"agree": 10, "disagree": 0}, "mean_difference": -1.67, "mean_absolute_difference_as_percent_of_the_mean_size": 15.8, "mean_absolute_difference_in_changes_between_members_as_percent_of_their_mean_size": 16.1}, "rev-vdW-DF2 against r²SCAN+rVV10": {"on_each_member's_sign": {"agree": 5, "disagree": 0}, "on_each_pair's_order": {"agree": 10, "disagree": 0}, "mean_difference": -0.334, "mean_absolute_difference_as_percent_of_the_mean_size": 3.1, "mean_absolute_difference_in_changes_between_members_as_percent_of_their_mean_size": 15.5}}}, {"quantity": "the energy to take off ZrO₂(g), in eV", "methods_and_checks": ["r²SCAN+rVV10. Each value is one local removal from the lowest structure that a search found, with ligands from within 5 Å. What stays behind was only relaxed, so a value is an upper bound, and can jump by several eV between members with the atom that was within reach and how well its hole heals. All the methods share those structures, so their agreement doesn't make such a jump a trend in etching. None has been checked against a measurement. RPBE and rev-vdW-DF2 are single points on the r²SCAN+rVV10 structures and lattice, and of those only rev-vdW-DF2 has dispersion. The cell keeps the untreated lattice, so a modified layer can be strained. Energies have no zero-point, thermal or spin–orbit terms, and none is a barrier."], "members": [{"member": "2.4 per nm², or 1/4 for each (1×1) cell of the unreconstructed face", "note": "Bonds cut: 3 Zr–N and 8 Zr–O. It had 2 of its 2 ligands already.", "r²SCAN+rVV10": 10.46, "RPBE": 8.13, "rev-vdW-DF2": 10.21}, {"member": "4.8 per nm², or 1/2 for each (1×1) cell of the unreconstructed face", "note": "Bonds cut: 3 Zr–N and 8 Zr–O. It had 2 of its 2 ligands already. Its own record lists a doubt.", "r²SCAN+rVV10": 10.25, "RPBE": 7.86, "rev-vdW-DF2": 10.02}, {"member": "7.2 per nm², or 3/4 for each (1×1) cell of the unreconstructed face", "note": "Bonds cut: 2 Zr–N and 7 Zr–O. It had 2 of its 2 ligands already.", "r²SCAN+rVV10": 8.59, "RPBE": 6.25, "rev-vdW-DF2": 8.15}, {"member": "9.5 per nm², or 1 for each (1×1) cell of the unreconstructed face", "note": "Bonds cut: 1 Zr–Zr and 5 Zr–O. It had 2 of its 2 ligands already. With the rest in its lowest known form it would be 9.97 eV in r²SCAN+rVV10.", "r²SCAN+rVV10": 10.64, "RPBE": 8.54, "rev-vdW-DF2": 10.1}], "agreement": {"margin": 0.03, "all methods": {"on_each_member's_sign": {"agree": 4, "disagree": 0}, "on_each_pair's_order": {"agree": 5, "disagree": 1}}, "RPBE against r²SCAN+rVV10": {"on_each_member's_sign": {"agree": 4, "disagree": 0}, "on_each_pair's_order": {"agree": 6, "disagree": 0}, "mean_difference": -2.29, "mean_absolute_difference_as_percent_of_the_mean_size": 22.9, "mean_absolute_difference_in_changes_between_members_as_percent_of_their_mean_size": 13.8}, "rev-vdW-DF2 against r²SCAN+rVV10": {"on_each_member's_sign": {"agree": 4, "disagree": 0}, "on_each_pair's_order": {"agree": 5, "disagree": 1}, "mean_difference": -0.365, "mean_absolute_difference_as_percent_of_the_mean_size": 3.7, "mean_absolute_difference_in_changes_between_members_as_percent_of_their_mean_size": 17.6}}}]}